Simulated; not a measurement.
{"series": "Adsorption of HF on bixbyite Y₂O₃(111), beyond DFT", "what_changes": "how the surface is ended", "about": "These values are gathered from the members' own records, and the series may have further members that aren't given here. A pair of members is compared in the methods that have both. The methods disagree on it if two put it in opposite orders, each by more than any stated margin, and it's otherwise too close to tell if one is within that margin. Signs are counted likewise. A percentage is null where the mean size is within the margin. Agreement between methods doesn't show that they're right.", "quantities": [{"quantity": "adsorption energy, in eV", "methods_and_checks": ["Plane-wave PAW DFT, with one adsorbate in a periodic slab's cell. A learned potential proposed the poses, r²SCAN+rVV10 relaxed the best, and the other functionals took its lowest structure, which they relaxed again on metals and left as it was elsewhere, so another form may be lower in them. Each value is for the lowest structure found in which the adsorbate stays whole, counted from the clean slab and the free adsorbate, and is negative for binding. A member that reacted in every start, or in effect in its lowest structure, is missing. Reactions weren't searched for and no barrier was calculated, so a member with no remark on a lower product may be only metastable too. Members can also differ in their cell, as each one's coverage shows, and unlike surfaces in their slab's thickness and in how fully they're ended. The methods beyond DFT are single points on r²SCAN+rVV10's structures. The RPA takes the whole slab and PBEsol's orbitals, and rSE adds renormalised single excitations. A CCSD(T)-corrected value is RPA+rSE's on the slab, or failing that r²SCAN+rVV10's, plus CCSD(T)'s difference from it on a capped cluster."], "members": [{"member": "fluorinated bixbyite Y₂O₃(111), with 3.1 bridging F per nm²", "note": "0.5 per nm²; F bonded to the surface's Y at 2.35 Å, hydrogen-bonded; the search also met a lower product of a reaction, at -2.40 eV in r²SCAN+rVV10; in r²SCAN+rVV10 its class is unchecked against measurements; in RPA+rSE its class is unchecked against measurements", "RPA+rSE": -1.01, "RPA": -0.96, "r²SCAN+rVV10": -1.13, "rev-vdW-DF2": -1.02, "RPBE-D3": -0.93, "HSE06-D3": -1.12, "ωB97M-V": -1.03}, {"member": "hydroxylated bixbyite Y₂O₃(111), with 3.1 bridging OH per nm²", "note": "0.5 per nm²; F bonded to the surface's Y at 2.41 Å, hydrogen-bonded, with 1 Y–O bond of the slab opened; the search also met a lower product of a reaction, at -2.37 eV in r²SCAN+rVV10; in r²SCAN+rVV10 its class is unchecked against measurements; in RPA+rSE its class is unchecked against measurements", "RPA+rSE": -0.68, "RPA": -0.57, "r²SCAN+rVV10": -0.81, "rev-vdW-DF2": -0.7, "RPBE-D3": -0.6, "HSE06-D3": -0.76, "ωB97M-V": -0.65}], "agreement": {"margin": 0.05, "all methods": {"on_each_member's_sign": {"agree": 2, "disagree": 0}, "on_each_pair's_order": {"agree": 1, "disagree": 0}}, "RPA against RPA+rSE": {"on_each_member's_sign": {"agree": 2, "disagree": 0}, "on_each_pair's_order": {"agree": 1, "disagree": 0}, "mean_difference": 0.08, "mean_absolute_difference_as_percent_of_the_mean_size": 9.5, "mean_absolute_difference_in_changes_between_members_as_percent_of_their_mean_size": 18.2}, "r²SCAN+rVV10 against RPA+rSE": {"on_each_member's_sign": {"agree": 2, "disagree": 0}, "on_each_pair's_order": {"agree": 1, "disagree": 0}, "mean_difference": -0.125, "mean_absolute_difference_as_percent_of_the_mean_size": 14.8, "mean_absolute_difference_in_changes_between_members_as_percent_of_their_mean_size": 3.0}, "rev-vdW-DF2 against RPA+rSE": {"on_each_member's_sign": {"agree": 2, "disagree": 0}, "on_each_pair's_order": {"agree": 1, "disagree": 0}, "mean_difference": -0.015, "mean_absolute_difference_as_percent_of_the_mean_size": 1.8, "mean_absolute_difference_in_changes_between_members_as_percent_of_their_mean_size": 3.0}, "RPBE-D3 against RPA+rSE": {"on_each_member's_sign": {"agree": 2, "disagree": 0}, "on_each_pair's_order": {"agree": 1, "disagree": 0}, "mean_difference": 0.08, "mean_absolute_difference_as_percent_of_the_mean_size": 9.5, "mean_absolute_difference_in_changes_between_members_as_percent_of_their_mean_size": 0.0}, "HSE06-D3 against RPA+rSE": {"on_each_member's_sign": {"agree": 2, "disagree": 0}, "on_each_pair's_order": {"agree": 1, "disagree": 0}, "mean_difference": -0.095, "mean_absolute_difference_as_percent_of_the_mean_size": 11.2, "mean_absolute_difference_in_changes_between_members_as_percent_of_their_mean_size": 9.1}, "ωB97M-V against RPA+rSE": {"on_each_member's_sign": {"agree": 2, "disagree": 0}, "on_each_pair's_order": {"agree": 1, "disagree": 0}, "mean_difference": 0.005, "mean_absolute_difference_as_percent_of_the_mean_size": 3.0, "mean_absolute_difference_in_changes_between_members_as_percent_of_their_mean_size": 15.2}}}]}